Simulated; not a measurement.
{"series": "Thermal ALD from Rh(MeCp)(chd) and H2", "what_changes": "the film or its face", "about": "These values are gathered from the members' own records, and the series may have further members that aren't given here. A pair of members is compared in the methods that have both. The methods disagree on it if two put it in opposite orders, each by more than any stated margin, and it's otherwise too close to tell if one is within that margin. Signs are counted likewise. A percentage is null where the mean size is within the margin. Agreement between methods doesn't show that they're right.", "quantities": [{"quantity": "the lowest temperature at which the film grows, limited or not, in K", "methods_and_checks": ["Our own mean-field simulations of thermal ALD on one face of the film, every 25 °C from 50 to 650 °C, with rate constants from plane-wave DFT: rev-vdW-DF2's structures and vibrations, and each functional's single points. Doses are 10 Pa of the precursor for 2 s and 100 Pa of each co-reactant for 10 s. optB88-vdW is close kin to rev-vdW-DF2, and RPBE has no dispersion, which can give a molecule a false barrier to landing. The model has only the film's own surface and buries free carbon only where a quantity says so, so it can miss the decomposition that ends a real window. It assumes that by-products never return, so that an uphill cycle can run, that a dose of Si or B limits itself, and that just one layer of a compound film can react in a cycle, and mixes freely. It also assumes that H and a co-reactant's own species don't crowd the precursor's, though in DFT's layers they do. Many windows rest on that, so a note gives rev-vdW-DF2's value with shared crowding where it differs. Each cycle has its own list of steps, whose choice can change a carbon-bearing precursor's growth hundreds of times, and decide whether there is any. A full layer can jam, since a step's products need their whole size in it, which can give a false lack of growth. Growth can be very sensitive to those sizes: making one residue 7% smaller cut one cycle's a hundredfold, and giving fragments that differ only in H their own sizes, in place of one, moved some onsets by over 200 K, in several functionals alike. Growth counts as the film's where it's near its composition, the precursor doesn't go on depositing with its residues, and no one foreign solid stays favoured, with over one atom a nm² of its foreign elements on the face, through all the doses (in unlimited growth, the precursor's) of the last cycle, or of most of the last ones where they swing. One usually is after some dose, so a real film may be impure. Growth doesn't count as self-limited where a longer dose of the precursor, or of a co-reactant with Al or Zn, was found to raise the deposit steeply, to several layers. All four functionals put every checked deposition from a halide, a carbonyl or RuO4 too far uphill, by about half of its enthalpy's mean size, so a lack of growth, or etching, may be false even where they agree. This model missed our pass mark against published processes (70% of each outcome right, and temperatures within 50 K, better than guessing their median and 75% in order). So did an earlier version, whose cases guided its changes. It ran at its own doses, on flat faces, and is fitted to no case, but wasn't built blind to any. Growth counted, self-limited or not, at any temperature that the paper tried, unless one foreign solid stayed favoured. The figures are rev-vdW-DF2's. Its new cases are too few for a pass. Of 6 processes that grew the metal, it grew it in 3, but all of those are just old cases with one more dose. In 6 that grew an oxide or a nitride, it grew no metal, but nothing else either. For 7 precursors, its temperatures of decomposition were a mean 219 K from the published ones (42% of the absolute temperature; +162 K with its sign), or 120 K (23%; +40 K) if their carbon can become graphite, against 85 K for guessing their median. Many of the published ones are only upper bounds, and one is disputed. On the old cases, which are no test of the changes, it grew the metal in 19 of the 24 that did (RPBE in 4, and rev-vdW-DF2 in 2 if every adsorbate crowds every other), and wrongly in 3 of the 11 that didn't. It was off by 78 K (16%; +58 K) in 18 lowest reported temperatures of growth, against 47 K for guessing, and by 267 K (50%; +255 K) in 8 of decomposition, or 126 K (24%; +37 K) with graphite, against 86 K. Temperatures outside 50 to 650 °C count as those ends, and without graphite 9 of the 15 precursors didn't decompose below 650 °C. Most of the processes that grew the metal burn the ligands of Ru, Rh or Ir, and none confirms the model's growth from a chloride, or of a silicide or an aluminide. The model also missed our pass mark on published processes for Co, Cu, Ni, Pt, W and four nitrides, with no silicide or aluminide among them. They were listed beforehand, but the model was then changed after runs on closely related cycles, and a few weren't calculated. In rev-vdW-DF2 it grew the metal in 13 of 15 that did (7 if every adsorbate crowds every other, and 4 in RPBE), though two of those were only a Cu precursor's own decomposition. The count stayed at 13 until more of nitrogen's steps were added, which made it 14, but that came after these results had been seen, so the gain is no test. It grew the metal in just 2 of 12 more that had been set aside as poorer tests. It grew a conducting nitride in 2 of 10 that did, and only from 450 °C. Of 28 that gave an oxide, another nitride or nothing, it wrongly grew the conductor in 11 (4 with that crowding), and nothing in 14. With O₂ or O₃ as the only co-reactant, all 12 processes of Co, Cu, Ni and W really gave oxides, but it gave the metal in 7. It was off by a mean 122 K (23% of the absolute temperature; +89 K with its sign) in 11 lowest reported temperatures of growth, most of all on the nitrides, against 79 K for guessing their median. In 11 temperatures of decomposition, many only bounds and none on Cu or Ni, it was off by 264 K (51%; +264 K), or 135 K (26%; +84 K) with graphite, against 66 K. Those figures count as 650 °C the 2 that didn't grow below that, and the 7 that didn't decompose (1 with graphite)."], "members": [{"member": "Rh(100)", "note": "None up to 923 K in RPBE. With shared crowding, 823 K. At 325 °C rev-vdW-DF2 favours solid C after Rh(MeCp)(chd), by 0.66 eV an atom. The model keeps such atoms on top, for another dose to remove, so a real film may be less pure, or that solid. The precursor's carbon has no sink in the model's main runs, so any that stays shuts the face, and limits the growth by assumption. A lack of deposition by the precursor alone, or a window's upper end, is therefore no sign that it's stable. In the other limit, if its carbon can also become graphite with no barrier, which may be too easy, the precursor alone first goes on depositing at 275 °C in rev-vdW-DF2. Only bare C atoms and chains become graphite, so any other fragments can jam the face, and delay that by over 100 K. ", "rev-vdW-DF2": 498.0, "r²SCAN+rVV10": 348.0, "optB88-vdW": 373.0}, {"member": "Rh(111)", "note": "None up to 923 K in RPBE. With shared crowding, 673 K. The cycles already deposit from 573 K in rev-vdW-DF2 (solid C) and 598 K in optB88-vdW (solid C), and only the favouring of that solid keeps this from counting. How much of it would form wasn't calculated. At 400 °C rev-vdW-DF2 favours solid C after Rh(MeCp)(chd), by 1.04 eV an atom. The model keeps such atoms on top, for another dose to remove, so a real film may be less pure, or that solid. The precursor's carbon has no sink in the model's main runs, so any that stays shuts the face, and limits the growth by assumption. A lack of deposition by the precursor alone, or a window's upper end, is therefore no sign that it's stable. In the other limit, if its carbon can also become graphite with no barrier, which may be too easy, the precursor alone first goes on depositing at 375 °C in rev-vdW-DF2. Only bare C atoms and chains become graphite, so any other fragments can jam the face, and delay that by over 100 K.", "rev-vdW-DF2": 648.0, "r²SCAN+rVV10": 573.0, "optB88-vdW": 648.0}, {"member": "Rh(211)", "note": "None up to 923 K in RPBE. With shared crowding, none. The cycles already deposit from 323 K in rev-vdW-DF2 (solid C), 373 K in r²SCAN+rVV10 (solid C) and 323 K in optB88-vdW (solid C), and only the favouring of that solid keeps this from counting. How much of it would form wasn't calculated. At 350 °C rev-vdW-DF2 favours solid C after Rh(MeCp)(chd), by 0.86 eV an atom. The model keeps such atoms on top, for another dose to remove, so a real film may be less pure, or that solid. At 475 °C in optB88-vdW the deposit rises in step with the precursor's dose, though the precursor alone deposits almost nothing. That run has only the shared steps, and may crowd the precursor's own O, N or Si differently, so either result may be false. In the model all sites are alike, and each fragment and top has the best place that was found, so on this face every site can act as the step's edge, and the terraces have no paths of their own. As the precursor lands, a ligand already lets go of much of its hold on the metal, so its binding includes that, and its first barriers aren't those of the whole molecule. Whether a search finds such a form is partly chance, and can make similar precursors' binding differ by over 2 eV. The precursor's carbon has no sink in the model's main runs, so any that stays shuts the face, and limits the growth by assumption. A lack of deposition by the precursor alone, or a window's upper end, is therefore no sign that it's stable. In the other limit, if its carbon can also become graphite with no barrier, which may be too easy, the precursor alone first goes on depositing at 100 °C in rev-vdW-DF2. Only bare C atoms and chains become graphite, so any other fragments can jam the face, and delay that by over 100 K. Growth counts as self-limited at 300 to 600 °C in rev-vdW-DF2; 275 and 500 to 550 °C in optB88-vdW, though it's unlimited at a lower temperature. Only thresholds tell the two apart, so it may still rise in step with the dose. ", "rev-vdW-DF2": 373.0, "r²SCAN+rVV10": 398.0, "optB88-vdW": 723.0}], "agreement": {"margin": 25.0, "all methods": {"on_each_member's_sign": {"agree": 3, "disagree": 0}, "on_each_pair's_order": {"agree": 1, "disagree": 2}}, "r²SCAN+rVV10 against rev-vdW-DF2": {"on_each_member's_sign": {"agree": 3, "disagree": 0}, "on_each_pair's_order": {"agree": 2, "disagree": 1}, "mean_difference": -66.7, "mean_absolute_difference_as_percent_of_the_mean_size": 16.5, "mean_absolute_difference_in_changes_between_members_as_percent_of_their_mean_size": 63.6}, "optB88-vdW against rev-vdW-DF2": {"on_each_member's_sign": {"agree": 3, "disagree": 0}, "on_each_pair's_order": {"agree": 1, "disagree": 2}, "mean_difference": 75.0, "mean_absolute_difference_as_percent_of_the_mean_size": 31.3, "mean_absolute_difference_in_changes_between_members_as_percent_of_their_mean_size": 172.7}}}, {"quantity": "the lowest temperature at which the precursor by itself goes on depositing its metal, or a carbide, nitride, oxide or phosphide of it, in K", "methods_and_checks": ["Our own mean-field simulations of thermal ALD on one face of the film, every 25 °C from 50 to 650 °C, with rate constants from plane-wave DFT: rev-vdW-DF2's structures and vibrations, and each functional's single points. Doses are 10 Pa of the precursor for 2 s and 100 Pa of each co-reactant for 10 s. optB88-vdW is close kin to rev-vdW-DF2, and RPBE has no dispersion, which can give a molecule a false barrier to landing. The model has only the film's own surface and buries free carbon only where a quantity says so, so it can miss the decomposition that ends a real window. It assumes that by-products never return, so that an uphill cycle can run, that a dose of Si or B limits itself, and that just one layer of a compound film can react in a cycle, and mixes freely. It also assumes that H and a co-reactant's own species don't crowd the precursor's, though in DFT's layers they do. Many windows rest on that, so a note gives rev-vdW-DF2's value with shared crowding where it differs. Each cycle has its own list of steps, whose choice can change a carbon-bearing precursor's growth hundreds of times, and decide whether there is any. A full layer can jam, since a step's products need their whole size in it, which can give a false lack of growth. Growth can be very sensitive to those sizes: making one residue 7% smaller cut one cycle's a hundredfold, and giving fragments that differ only in H their own sizes, in place of one, moved some onsets by over 200 K, in several functionals alike. Growth counts as the film's where it's near its composition, the precursor doesn't go on depositing with its residues, and no one foreign solid stays favoured, with over one atom a nm² of its foreign elements on the face, through all the doses (in unlimited growth, the precursor's) of the last cycle, or of most of the last ones where they swing. One usually is after some dose, so a real film may be impure. Growth doesn't count as self-limited where a longer dose of the precursor, or of a co-reactant with Al or Zn, was found to raise the deposit steeply, to several layers. All four functionals put every checked deposition from a halide, a carbonyl or RuO4 too far uphill, by about half of its enthalpy's mean size, so a lack of growth, or etching, may be false even where they agree. This model missed our pass mark against published processes (70% of each outcome right, and temperatures within 50 K, better than guessing their median and 75% in order). So did an earlier version, whose cases guided its changes. It ran at its own doses, on flat faces, and is fitted to no case, but wasn't built blind to any. Growth counted, self-limited or not, at any temperature that the paper tried, unless one foreign solid stayed favoured. The figures are rev-vdW-DF2's. Its new cases are too few for a pass. Of 6 processes that grew the metal, it grew it in 3, but all of those are just old cases with one more dose. In 6 that grew an oxide or a nitride, it grew no metal, but nothing else either. For 7 precursors, its temperatures of decomposition were a mean 219 K from the published ones (42% of the absolute temperature; +162 K with its sign), or 120 K (23%; +40 K) if their carbon can become graphite, against 85 K for guessing their median. Many of the published ones are only upper bounds, and one is disputed. On the old cases, which are no test of the changes, it grew the metal in 19 of the 24 that did (RPBE in 4, and rev-vdW-DF2 in 2 if every adsorbate crowds every other), and wrongly in 3 of the 11 that didn't. It was off by 78 K (16%; +58 K) in 18 lowest reported temperatures of growth, against 47 K for guessing, and by 267 K (50%; +255 K) in 8 of decomposition, or 126 K (24%; +37 K) with graphite, against 86 K. Temperatures outside 50 to 650 °C count as those ends, and without graphite 9 of the 15 precursors didn't decompose below 650 °C. Most of the processes that grew the metal burn the ligands of Ru, Rh or Ir, and none confirms the model's growth from a chloride, or of a silicide or an aluminide. The model also missed our pass mark on published processes for Co, Cu, Ni, Pt, W and four nitrides, with no silicide or aluminide among them. They were listed beforehand, but the model was then changed after runs on closely related cycles, and a few weren't calculated. In rev-vdW-DF2 it grew the metal in 13 of 15 that did (7 if every adsorbate crowds every other, and 4 in RPBE), though two of those were only a Cu precursor's own decomposition. The count stayed at 13 until more of nitrogen's steps were added, which made it 14, but that came after these results had been seen, so the gain is no test. It grew the metal in just 2 of 12 more that had been set aside as poorer tests. It grew a conducting nitride in 2 of 10 that did, and only from 450 °C. Of 28 that gave an oxide, another nitride or nothing, it wrongly grew the conductor in 11 (4 with that crowding), and nothing in 14. With O₂ or O₃ as the only co-reactant, all 12 processes of Co, Cu, Ni and W really gave oxides, but it gave the metal in 7. It was off by a mean 122 K (23% of the absolute temperature; +89 K with its sign) in 11 lowest reported temperatures of growth, most of all on the nitrides, against 79 K for guessing their median. In 11 temperatures of decomposition, many only bounds and none on Cu or Ni, it was off by 264 K (51%; +264 K), or 135 K (26%; +84 K) with graphite, against 66 K. Those figures count as 650 °C the 2 that didn't grow below that, and the 7 that didn't decompose (1 with graphite)."], "members": [{"member": "Rh(100)", "note": "No temperature can be given in rev-vdW-DF2, r²SCAN+rVV10, optB88-vdW and RPBE. The precursor's carbon has no sink in the model's main runs, so any that stays shuts the face, and limits the growth by assumption. A lack of deposition by the precursor alone, or a window's upper end, is therefore no sign that it's stable. In the other limit, if its carbon can also become graphite with no barrier, which may be too easy, the precursor alone first goes on depositing at 275 °C in rev-vdW-DF2. Only bare C atoms and chains become graphite, so any other fragments can jam the face, and delay that by over 100 K."}, {"member": "Rh(111)", "note": "No temperature can be given in rev-vdW-DF2, r²SCAN+rVV10 and RPBE. The precursor's carbon has no sink in the model's main runs, so any that stays shuts the face, and limits the growth by assumption. A lack of deposition by the precursor alone, or a window's upper end, is therefore no sign that it's stable. In the other limit, if its carbon can also become graphite with no barrier, which may be too easy, the precursor alone first goes on depositing at 375 °C in rev-vdW-DF2. Only bare C atoms and chains become graphite, so any other fragments can jam the face, and delay that by over 100 K.", "optB88-vdW": 848.0}, {"member": "Rh(211)", "note": "No temperature can be given in r²SCAN+rVV10 and RPBE. Perhaps lower in optB88-vdW. With shared crowding, 323 K. At 475 °C in optB88-vdW the deposit rises in step with the precursor's dose, though the precursor alone deposits almost nothing. That run has only the shared steps, and may crowd the precursor's own O, N or Si differently, so either result may be false. In the model all sites are alike, and each fragment and top has the best place that was found, so on this face every site can act as the step's edge, and the terraces have no paths of their own. As the precursor lands, a ligand already lets go of much of its hold on the metal, so its binding includes that, and its first barriers aren't those of the whole molecule. Whether a search finds such a form is partly chance, and can make similar precursors' binding differ by over 2 eV. The precursor's carbon has no sink in the model's main runs, so any that stays shuts the face, and limits the growth by assumption. A lack of deposition by the precursor alone, or a window's upper end, is therefore no sign that it's stable. In the other limit, if its carbon can also become graphite with no barrier, which may be too easy, the precursor alone first goes on depositing at 100 °C in rev-vdW-DF2. Only bare C atoms and chains become graphite, so any other fragments can jam the face, and delay that by over 100 K.", "rev-vdW-DF2": 448.0, "optB88-vdW": 323.0}]}, {"quantity": "the lowest temperature at which one dose of the precursor by itself leaves a C atom a nm² in broken ligands, in K", "methods_and_checks": ["Our own mean-field simulations of thermal ALD on one face of the film, every 25 °C from 50 to 650 °C, with rate constants from plane-wave DFT: rev-vdW-DF2's structures and vibrations, and each functional's single points. Doses are 10 Pa of the precursor for 2 s and 100 Pa of each co-reactant for 10 s. optB88-vdW is close kin to rev-vdW-DF2, and RPBE has no dispersion, which can give a molecule a false barrier to landing. The model has only the film's own surface and buries free carbon only where a quantity says so, so it can miss the decomposition that ends a real window. It assumes that by-products never return, so that an uphill cycle can run, that a dose of Si or B limits itself, and that just one layer of a compound film can react in a cycle, and mixes freely. It also assumes that H and a co-reactant's own species don't crowd the precursor's, though in DFT's layers they do. Many windows rest on that, so a note gives rev-vdW-DF2's value with shared crowding where it differs. Each cycle has its own list of steps, whose choice can change a carbon-bearing precursor's growth hundreds of times, and decide whether there is any. A full layer can jam, since a step's products need their whole size in it, which can give a false lack of growth. Growth can be very sensitive to those sizes: making one residue 7% smaller cut one cycle's a hundredfold, and giving fragments that differ only in H their own sizes, in place of one, moved some onsets by over 200 K, in several functionals alike. Growth counts as the film's where it's near its composition, the precursor doesn't go on depositing with its residues, and no one foreign solid stays favoured, with over one atom a nm² of its foreign elements on the face, through all the doses (in unlimited growth, the precursor's) of the last cycle, or of most of the last ones where they swing. One usually is after some dose, so a real film may be impure. Growth doesn't count as self-limited where a longer dose of the precursor, or of a co-reactant with Al or Zn, was found to raise the deposit steeply, to several layers. All four functionals put every checked deposition from a halide, a carbonyl or RuO4 too far uphill, by about half of its enthalpy's mean size, so a lack of growth, or etching, may be false even where they agree. This model missed our pass mark against published processes (70% of each outcome right, and temperatures within 50 K, better than guessing their median and 75% in order). So did an earlier version, whose cases guided its changes. It ran at its own doses, on flat faces, and is fitted to no case, but wasn't built blind to any. Growth counted, self-limited or not, at any temperature that the paper tried, unless one foreign solid stayed favoured. The figures are rev-vdW-DF2's. Its new cases are too few for a pass. Of 6 processes that grew the metal, it grew it in 3, but all of those are just old cases with one more dose. In 6 that grew an oxide or a nitride, it grew no metal, but nothing else either. For 7 precursors, its temperatures of decomposition were a mean 219 K from the published ones (42% of the absolute temperature; +162 K with its sign), or 120 K (23%; +40 K) if their carbon can become graphite, against 85 K for guessing their median. Many of the published ones are only upper bounds, and one is disputed. On the old cases, which are no test of the changes, it grew the metal in 19 of the 24 that did (RPBE in 4, and rev-vdW-DF2 in 2 if every adsorbate crowds every other), and wrongly in 3 of the 11 that didn't. It was off by 78 K (16%; +58 K) in 18 lowest reported temperatures of growth, against 47 K for guessing, and by 267 K (50%; +255 K) in 8 of decomposition, or 126 K (24%; +37 K) with graphite, against 86 K. Temperatures outside 50 to 650 °C count as those ends, and without graphite 9 of the 15 precursors didn't decompose below 650 °C. Most of the processes that grew the metal burn the ligands of Ru, Rh or Ir, and none confirms the model's growth from a chloride, or of a silicide or an aluminide. The model also missed our pass mark on published processes for Co, Cu, Ni, Pt, W and four nitrides, with no silicide or aluminide among them. They were listed beforehand, but the model was then changed after runs on closely related cycles, and a few weren't calculated. In rev-vdW-DF2 it grew the metal in 13 of 15 that did (7 if every adsorbate crowds every other, and 4 in RPBE), though two of those were only a Cu precursor's own decomposition. The count stayed at 13 until more of nitrogen's steps were added, which made it 14, but that came after these results had been seen, so the gain is no test. It grew the metal in just 2 of 12 more that had been set aside as poorer tests. It grew a conducting nitride in 2 of 10 that did, and only from 450 °C. Of 28 that gave an oxide, another nitride or nothing, it wrongly grew the conductor in 11 (4 with that crowding), and nothing in 14. With O₂ or O₃ as the only co-reactant, all 12 processes of Co, Cu, Ni and W really gave oxides, but it gave the metal in 7. It was off by a mean 122 K (23% of the absolute temperature; +89 K with its sign) in 11 lowest reported temperatures of growth, most of all on the nitrides, against 79 K for guessing their median. In 11 temperatures of decomposition, many only bounds and none on Cu or Ni, it was off by 264 K (51%; +264 K), or 135 K (26%; +84 K) with graphite, against 66 K. Those figures count as 650 °C the 2 that didn't grow below that, and the 7 that didn't decompose (1 with graphite)."], "members": [{"member": "Rh(100)", "note": "None up to 923 K in RPBE. Perhaps lower in rev-vdW-DF2, r²SCAN+rVV10 and optB88-vdW. The precursor's carbon has no sink in the model's main runs, so any that stays shuts the face, and limits the growth by assumption. A lack of deposition by the precursor alone, or a window's upper end, is therefore no sign that it's stable. In the other limit, if its carbon can also become graphite with no barrier, which may be too easy, the precursor alone first goes on depositing at 275 °C in rev-vdW-DF2. Only bare C atoms and chains become graphite, so any other fragments can jam the face, and delay that by over 100 K.", "rev-vdW-DF2": 323.0, "r²SCAN+rVV10": 323.0, "optB88-vdW": 323.0}, {"member": "Rh(111)", "note": "None up to 923 K in RPBE. Perhaps lower in rev-vdW-DF2, r²SCAN+rVV10 and optB88-vdW. The precursor's carbon has no sink in the model's main runs, so any that stays shuts the face, and limits the growth by assumption. A lack of deposition by the precursor alone, or a window's upper end, is therefore no sign that it's stable. In the other limit, if its carbon can also become graphite with no barrier, which may be too easy, the precursor alone first goes on depositing at 375 °C in rev-vdW-DF2. Only bare C atoms and chains become graphite, so any other fragments can jam the face, and delay that by over 100 K.", "rev-vdW-DF2": 323.0, "r²SCAN+rVV10": 323.0, "optB88-vdW": 323.0}, {"member": "Rh(211)", "note": "Perhaps lower in rev-vdW-DF2, r²SCAN+rVV10, optB88-vdW and RPBE. At 475 °C in optB88-vdW the deposit rises in step with the precursor's dose, though the precursor alone deposits almost nothing. That run has only the shared steps, and may crowd the precursor's own O, N or Si differently, so either result may be false. In the model all sites are alike, and each fragment and top has the best place that was found, so on this face every site can act as the step's edge, and the terraces have no paths of their own. As the precursor lands, a ligand already lets go of much of its hold on the metal, so its binding includes that, and its first barriers aren't those of the whole molecule. Whether a search finds such a form is partly chance, and can make similar precursors' binding differ by over 2 eV. The precursor's carbon has no sink in the model's main runs, so any that stays shuts the face, and limits the growth by assumption. A lack of deposition by the precursor alone, or a window's upper end, is therefore no sign that it's stable. In the other limit, if its carbon can also become graphite with no barrier, which may be too easy, the precursor alone first goes on depositing at 100 °C in rev-vdW-DF2. Only bare C atoms and chains become graphite, so any other fragments can jam the face, and delay that by over 100 K.", "rev-vdW-DF2": 323.0, "r²SCAN+rVV10": 323.0, "optB88-vdW": 323.0, "RPBE": 323.0}], "agreement": {"margin": 25.0, "all methods but RPBE": {"on_each_member's_sign": {"agree": 3, "disagree": 0}, "on_each_pair's_order": {"agree": 0, "disagree": 0, "too_close_to_tell": 3}}, "all methods": {"on_each_member's_sign": {"agree": 3, "disagree": 0}, "on_each_pair's_order": {"agree": 0, "disagree": 0, "too_close_to_tell": 3}}, "r²SCAN+rVV10 against rev-vdW-DF2": {"on_each_member's_sign": {"agree": 3, "disagree": 0}, "on_each_pair's_order": {"agree": 0, "disagree": 0, "too_close_to_tell": 3}, "mean_difference": 0.0, "mean_absolute_difference_as_percent_of_the_mean_size": 0.0, "mean_absolute_difference_in_changes_between_members_as_percent_of_their_mean_size": null}, "optB88-vdW against rev-vdW-DF2": {"on_each_member's_sign": {"agree": 3, "disagree": 0}, "on_each_pair's_order": {"agree": 0, "disagree": 0, "too_close_to_tell": 3}, "mean_difference": 0.0, "mean_absolute_difference_as_percent_of_the_mean_size": 0.0, "mean_absolute_difference_in_changes_between_members_as_percent_of_their_mean_size": null}}}, {"quantity": "the lowest temperature at which the precursor by itself goes on depositing if its carbon can also become graphite with no barrier, in K", "methods_and_checks": ["Our own mean-field simulations of thermal ALD on one face of the film, every 25 °C from 50 to 650 °C, with rate constants from plane-wave DFT: rev-vdW-DF2's structures and vibrations, and each functional's single points. Doses are 10 Pa of the precursor for 2 s and 100 Pa of each co-reactant for 10 s. optB88-vdW is close kin to rev-vdW-DF2, and RPBE has no dispersion, which can give a molecule a false barrier to landing. The model has only the film's own surface and buries free carbon only where a quantity says so, so it can miss the decomposition that ends a real window. It assumes that by-products never return, so that an uphill cycle can run, that a dose of Si or B limits itself, and that just one layer of a compound film can react in a cycle, and mixes freely. It also assumes that H and a co-reactant's own species don't crowd the precursor's, though in DFT's layers they do. Many windows rest on that, so a note gives rev-vdW-DF2's value with shared crowding where it differs. Each cycle has its own list of steps, whose choice can change a carbon-bearing precursor's growth hundreds of times, and decide whether there is any. A full layer can jam, since a step's products need their whole size in it, which can give a false lack of growth. Growth can be very sensitive to those sizes: making one residue 7% smaller cut one cycle's a hundredfold, and giving fragments that differ only in H their own sizes, in place of one, moved some onsets by over 200 K, in several functionals alike. Growth counts as the film's where it's near its composition, the precursor doesn't go on depositing with its residues, and no one foreign solid stays favoured, with over one atom a nm² of its foreign elements on the face, through all the doses (in unlimited growth, the precursor's) of the last cycle, or of most of the last ones where they swing. One usually is after some dose, so a real film may be impure. Growth doesn't count as self-limited where a longer dose of the precursor, or of a co-reactant with Al or Zn, was found to raise the deposit steeply, to several layers. All four functionals put every checked deposition from a halide, a carbonyl or RuO4 too far uphill, by about half of its enthalpy's mean size, so a lack of growth, or etching, may be false even where they agree. This model missed our pass mark against published processes (70% of each outcome right, and temperatures within 50 K, better than guessing their median and 75% in order). So did an earlier version, whose cases guided its changes. It ran at its own doses, on flat faces, and is fitted to no case, but wasn't built blind to any. Growth counted, self-limited or not, at any temperature that the paper tried, unless one foreign solid stayed favoured. The figures are rev-vdW-DF2's. Its new cases are too few for a pass. Of 6 processes that grew the metal, it grew it in 3, but all of those are just old cases with one more dose. In 6 that grew an oxide or a nitride, it grew no metal, but nothing else either. For 7 precursors, its temperatures of decomposition were a mean 219 K from the published ones (42% of the absolute temperature; +162 K with its sign), or 120 K (23%; +40 K) if their carbon can become graphite, against 85 K for guessing their median. Many of the published ones are only upper bounds, and one is disputed. On the old cases, which are no test of the changes, it grew the metal in 19 of the 24 that did (RPBE in 4, and rev-vdW-DF2 in 2 if every adsorbate crowds every other), and wrongly in 3 of the 11 that didn't. It was off by 78 K (16%; +58 K) in 18 lowest reported temperatures of growth, against 47 K for guessing, and by 267 K (50%; +255 K) in 8 of decomposition, or 126 K (24%; +37 K) with graphite, against 86 K. Temperatures outside 50 to 650 °C count as those ends, and without graphite 9 of the 15 precursors didn't decompose below 650 °C. Most of the processes that grew the metal burn the ligands of Ru, Rh or Ir, and none confirms the model's growth from a chloride, or of a silicide or an aluminide. The model also missed our pass mark on published processes for Co, Cu, Ni, Pt, W and four nitrides, with no silicide or aluminide among them. They were listed beforehand, but the model was then changed after runs on closely related cycles, and a few weren't calculated. In rev-vdW-DF2 it grew the metal in 13 of 15 that did (7 if every adsorbate crowds every other, and 4 in RPBE), though two of those were only a Cu precursor's own decomposition. The count stayed at 13 until more of nitrogen's steps were added, which made it 14, but that came after these results had been seen, so the gain is no test. It grew the metal in just 2 of 12 more that had been set aside as poorer tests. It grew a conducting nitride in 2 of 10 that did, and only from 450 °C. Of 28 that gave an oxide, another nitride or nothing, it wrongly grew the conductor in 11 (4 with that crowding), and nothing in 14. With O₂ or O₃ as the only co-reactant, all 12 processes of Co, Cu, Ni and W really gave oxides, but it gave the metal in 7. It was off by a mean 122 K (23% of the absolute temperature; +89 K with its sign) in 11 lowest reported temperatures of growth, most of all on the nitrides, against 79 K for guessing their median. In 11 temperatures of decomposition, many only bounds and none on Cu or Ni, it was off by 264 K (51%; +264 K), or 135 K (26%; +84 K) with graphite, against 66 K. Those figures count as 650 °C the 2 that didn't grow below that, and the 7 that didn't decompose (1 with graphite)."], "members": [{"member": "Rh(100)", "note": "No temperature can be given in RPBE. The precursor's carbon has no sink in the model's main runs, so any that stays shuts the face, and limits the growth by assumption. A lack of deposition by the precursor alone, or a window's upper end, is therefore no sign that it's stable. In the other limit, if its carbon can also become graphite with no barrier, which may be too easy, the precursor alone first goes on depositing at 275 °C in rev-vdW-DF2. Only bare C atoms and chains become graphite, so any other fragments can jam the face, and delay that by over 100 K.", "rev-vdW-DF2": 548.0, "r²SCAN+rVV10": 573.0, "optB88-vdW": 548.0}, {"member": "Rh(111)", "note": "No temperature can be given in RPBE. The precursor's carbon has no sink in the model's main runs, so any that stays shuts the face, and limits the growth by assumption. A lack of deposition by the precursor alone, or a window's upper end, is therefore no sign that it's stable. In the other limit, if its carbon can also become graphite with no barrier, which may be too easy, the precursor alone first goes on depositing at 375 °C in rev-vdW-DF2. Only bare C atoms and chains become graphite, so any other fragments can jam the face, and delay that by over 100 K.", "rev-vdW-DF2": 648.0, "r²SCAN+rVV10": 673.0, "optB88-vdW": 648.0}, {"member": "Rh(211)", "note": "No temperature can be given in RPBE. Perhaps lower in optB88-vdW. With shared crowding, 323 K. At 475 °C in optB88-vdW the deposit rises in step with the precursor's dose, though the precursor alone deposits almost nothing. That run has only the shared steps, and may crowd the precursor's own O, N or Si differently, so either result may be false. In the model all sites are alike, and each fragment and top has the best place that was found, so on this face every site can act as the step's edge, and the terraces have no paths of their own. As the precursor lands, a ligand already lets go of much of its hold on the metal, so its binding includes that, and its first barriers aren't those of the whole molecule. Whether a search finds such a form is partly chance, and can make similar precursors' binding differ by over 2 eV. The precursor's carbon has no sink in the model's main runs, so any that stays shuts the face, and limits the growth by assumption. A lack of deposition by the precursor alone, or a window's upper end, is therefore no sign that it's stable. In the other limit, if its carbon can also become graphite with no barrier, which may be too easy, the precursor alone first goes on depositing at 100 °C in rev-vdW-DF2. Only bare C atoms and chains become graphite, so any other fragments can jam the face, and delay that by over 100 K.", "rev-vdW-DF2": 373.0, "r²SCAN+rVV10": 548.0, "optB88-vdW": 323.0}], "agreement": {"margin": 25.0, "all methods": {"on_each_member's_sign": {"agree": 3, "disagree": 0}, "on_each_pair's_order": {"agree": 2, "disagree": 0, "too_close_to_tell": 1}}, "r²SCAN+rVV10 against rev-vdW-DF2": {"on_each_member's_sign": {"agree": 3, "disagree": 0}, "on_each_pair's_order": {"agree": 2, "disagree": 0, "too_close_to_tell": 1}, "mean_difference": 75.0, "mean_absolute_difference_as_percent_of_the_mean_size": 14.3, "mean_absolute_difference_in_changes_between_members_as_percent_of_their_mean_size": 54.5}, "optB88-vdW against rev-vdW-DF2": {"on_each_member's_sign": {"agree": 3, "disagree": 0}, "on_each_pair's_order": {"agree": 3, "disagree": 0}, "mean_difference": -16.7, "mean_absolute_difference_as_percent_of_the_mean_size": 3.2, "mean_absolute_difference_in_changes_between_members_as_percent_of_their_mean_size": 18.2}}}, {"quantity": "the width of the film's window of self-limited growth up to 400 °C, in K (25 for each temperature in it)", "methods_and_checks": ["Our own mean-field simulations of thermal ALD on one face of the film, every 25 °C from 50 to 650 °C, with rate constants from plane-wave DFT: rev-vdW-DF2's structures and vibrations, and each functional's single points. Doses are 10 Pa of the precursor for 2 s and 100 Pa of each co-reactant for 10 s. optB88-vdW is close kin to rev-vdW-DF2, and RPBE has no dispersion, which can give a molecule a false barrier to landing. The model has only the film's own surface and buries free carbon only where a quantity says so, so it can miss the decomposition that ends a real window. It assumes that by-products never return, so that an uphill cycle can run, that a dose of Si or B limits itself, and that just one layer of a compound film can react in a cycle, and mixes freely. It also assumes that H and a co-reactant's own species don't crowd the precursor's, though in DFT's layers they do. Many windows rest on that, so a note gives rev-vdW-DF2's value with shared crowding where it differs. Each cycle has its own list of steps, whose choice can change a carbon-bearing precursor's growth hundreds of times, and decide whether there is any. A full layer can jam, since a step's products need their whole size in it, which can give a false lack of growth. Growth can be very sensitive to those sizes: making one residue 7% smaller cut one cycle's a hundredfold, and giving fragments that differ only in H their own sizes, in place of one, moved some onsets by over 200 K, in several functionals alike. Growth counts as the film's where it's near its composition, the precursor doesn't go on depositing with its residues, and no one foreign solid stays favoured, with over one atom a nm² of its foreign elements on the face, through all the doses (in unlimited growth, the precursor's) of the last cycle, or of most of the last ones where they swing. One usually is after some dose, so a real film may be impure. Growth doesn't count as self-limited where a longer dose of the precursor, or of a co-reactant with Al or Zn, was found to raise the deposit steeply, to several layers. All four functionals put every checked deposition from a halide, a carbonyl or RuO4 too far uphill, by about half of its enthalpy's mean size, so a lack of growth, or etching, may be false even where they agree. This model missed our pass mark against published processes (70% of each outcome right, and temperatures within 50 K, better than guessing their median and 75% in order). So did an earlier version, whose cases guided its changes. It ran at its own doses, on flat faces, and is fitted to no case, but wasn't built blind to any. Growth counted, self-limited or not, at any temperature that the paper tried, unless one foreign solid stayed favoured. The figures are rev-vdW-DF2's. Its new cases are too few for a pass. Of 6 processes that grew the metal, it grew it in 3, but all of those are just old cases with one more dose. In 6 that grew an oxide or a nitride, it grew no metal, but nothing else either. For 7 precursors, its temperatures of decomposition were a mean 219 K from the published ones (42% of the absolute temperature; +162 K with its sign), or 120 K (23%; +40 K) if their carbon can become graphite, against 85 K for guessing their median. Many of the published ones are only upper bounds, and one is disputed. On the old cases, which are no test of the changes, it grew the metal in 19 of the 24 that did (RPBE in 4, and rev-vdW-DF2 in 2 if every adsorbate crowds every other), and wrongly in 3 of the 11 that didn't. It was off by 78 K (16%; +58 K) in 18 lowest reported temperatures of growth, against 47 K for guessing, and by 267 K (50%; +255 K) in 8 of decomposition, or 126 K (24%; +37 K) with graphite, against 86 K. Temperatures outside 50 to 650 °C count as those ends, and without graphite 9 of the 15 precursors didn't decompose below 650 °C. Most of the processes that grew the metal burn the ligands of Ru, Rh or Ir, and none confirms the model's growth from a chloride, or of a silicide or an aluminide. The model also missed our pass mark on published processes for Co, Cu, Ni, Pt, W and four nitrides, with no silicide or aluminide among them. They were listed beforehand, but the model was then changed after runs on closely related cycles, and a few weren't calculated. In rev-vdW-DF2 it grew the metal in 13 of 15 that did (7 if every adsorbate crowds every other, and 4 in RPBE), though two of those were only a Cu precursor's own decomposition. The count stayed at 13 until more of nitrogen's steps were added, which made it 14, but that came after these results had been seen, so the gain is no test. It grew the metal in just 2 of 12 more that had been set aside as poorer tests. It grew a conducting nitride in 2 of 10 that did, and only from 450 °C. Of 28 that gave an oxide, another nitride or nothing, it wrongly grew the conductor in 11 (4 with that crowding), and nothing in 14. With O₂ or O₃ as the only co-reactant, all 12 processes of Co, Cu, Ni and W really gave oxides, but it gave the metal in 7. It was off by a mean 122 K (23% of the absolute temperature; +89 K with its sign) in 11 lowest reported temperatures of growth, most of all on the nitrides, against 79 K for guessing their median. In 11 temperatures of decomposition, many only bounds and none on Cu or Ni, it was off by 264 K (51%; +264 K), or 135 K (26%; +84 K) with graphite, against 66 K. Those figures count as 650 °C the 2 that didn't grow below that, and the 7 that didn't decompose (1 with graphite)."], "members": [{"member": "Rh(100)", "note": "With shared crowding, 0 K. The precursor's own deposition leaves 50 K of rev-vdW-DF2's window if its carbon can also become graphite with no barrier. At 325 °C rev-vdW-DF2 favours solid C after Rh(MeCp)(chd), by 0.66 eV an atom. The model keeps such atoms on top, for another dose to remove, so a real film may be less pure, or that solid. The precursor's carbon has no sink in the model's main runs, so any that stays shuts the face, and limits the growth by assumption. A lack of deposition by the precursor alone, or a window's upper end, is therefore no sign that it's stable. In the other limit, if its carbon can also become graphite with no barrier, which may be too easy, the precursor alone first goes on depositing at 275 °C in rev-vdW-DF2. Only bare C atoms and chains become graphite, so any other fragments can jam the face, and delay that by over 100 K. ", "rev-vdW-DF2": 200.0, "r²SCAN+rVV10": 300.0, "optB88-vdW": 50.0, "RPBE": 0.0}, {"member": "Rh(111)", "note": "With shared crowding, 25 K. The precursor's own deposition leaves 0 K of rev-vdW-DF2's window if its carbon can also become graphite with no barrier. At 400 °C rev-vdW-DF2 favours solid C after Rh(MeCp)(chd), by 1.04 eV an atom. The model keeps such atoms on top, for another dose to remove, so a real film may be less pure, or that solid. The precursor's carbon has no sink in the model's main runs, so any that stays shuts the face, and limits the growth by assumption. A lack of deposition by the precursor alone, or a window's upper end, is therefore no sign that it's stable. In the other limit, if its carbon can also become graphite with no barrier, which may be too easy, the precursor alone first goes on depositing at 375 °C in rev-vdW-DF2. Only bare C atoms and chains become graphite, so any other fragments can jam the face, and delay that by over 100 K.", "rev-vdW-DF2": 50.0, "r²SCAN+rVV10": 125.0, "optB88-vdW": 50.0, "RPBE": 0.0}, {"member": "Rh(211)", "note": "With shared crowding, 0 K. The precursor's own deposition leaves 25 K of rev-vdW-DF2's window if its carbon can also become graphite with no barrier. At 350 °C rev-vdW-DF2 favours solid C after Rh(MeCp)(chd), by 0.86 eV an atom. The model keeps such atoms on top, for another dose to remove, so a real film may be less pure, or that solid. At 475 °C in optB88-vdW the deposit rises in step with the precursor's dose, though the precursor alone deposits almost nothing. That run has only the shared steps, and may crowd the precursor's own O, N or Si differently, so either result may be false. In the model all sites are alike, and each fragment and top has the best place that was found, so on this face every site can act as the step's edge, and the terraces have no paths of their own. As the precursor lands, a ligand already lets go of much of its hold on the metal, so its binding includes that, and its first barriers aren't those of the whole molecule. Whether a search finds such a form is partly chance, and can make similar precursors' binding differ by over 2 eV. The precursor's carbon has no sink in the model's main runs, so any that stays shuts the face, and limits the growth by assumption. A lack of deposition by the precursor alone, or a window's upper end, is therefore no sign that it's stable. In the other limit, if its carbon can also become graphite with no barrier, which may be too easy, the precursor alone first goes on depositing at 100 °C in rev-vdW-DF2. Only bare C atoms and chains become graphite, so any other fragments can jam the face, and delay that by over 100 K. Growth counts as self-limited at 300 to 600 °C in rev-vdW-DF2; 275 and 500 to 550 °C in optB88-vdW, though it's unlimited at a lower temperature. Only thresholds tell the two apart, so it may still rise in step with the dose. ", "rev-vdW-DF2": 150.0, "r²SCAN+rVV10": 150.0, "optB88-vdW": 0.0, "RPBE": 0.0}], "agreement": {"margin": 25.0, "all methods but RPBE": {"on_each_member's_sign": {"agree": 2, "disagree": 0, "too_close_to_tell": 1}, "on_each_pair's_order": {"agree": 1, "disagree": 1, "too_close_to_tell": 1}}, "all methods": {"on_each_member's_sign": {"agree": 0, "disagree": 0, "too_close_to_tell": 3}, "on_each_pair's_order": {"agree": 0, "disagree": 1, "too_close_to_tell": 2}}, "r²SCAN+rVV10 against rev-vdW-DF2": {"on_each_member's_sign": {"agree": 3, "disagree": 0}, "on_each_pair's_order": {"agree": 2, "disagree": 0, "too_close_to_tell": 1}, "mean_difference": 58.3, "mean_absolute_difference_as_percent_of_the_mean_size": 43.8, "mean_absolute_difference_in_changes_between_members_as_percent_of_their_mean_size": 66.7}, "optB88-vdW against rev-vdW-DF2": {"on_each_member's_sign": {"agree": 2, "disagree": 0, "too_close_to_tell": 1}, "on_each_pair's_order": {"agree": 1, "disagree": 1, "too_close_to_tell": 1}, "mean_difference": -100.0, "mean_absolute_difference_as_percent_of_the_mean_size": 75.0, "mean_absolute_difference_in_changes_between_members_as_percent_of_their_mean_size": 100.0}, "RPBE against rev-vdW-DF2": {"on_each_member's_sign": {"agree": 0, "disagree": 0, "too_close_to_tell": 3}, "on_each_pair's_order": {"agree": 0, "disagree": 0, "too_close_to_tell": 3}, "mean_difference": -133.0, "mean_absolute_difference_as_percent_of_the_mean_size": 100.0, "mean_absolute_difference_in_changes_between_members_as_percent_of_their_mean_size": 100.0}}}]}